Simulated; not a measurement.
{"property": "how strain changes a point defect's energies", "host": "4H-SiC", "formula": "SiC", "defect": "As on a site of Si paired with N on a site of C", "symbol": "As_Si–N_C", "method": "Plane-wave PAW DFT, in a supercell of 400 sites with one k-point at Γ, Gaussian smearing of 0.01 eV and no symmetry, at 0 K and without vibrations, dispersion or spin–orbit coupling. Each charge starts from its own lowest site, structure and spin, which a search of many sites, rebonded shapes and random moves had found in r²SCAN and HSE06, without strain and with an older build. HSE06 relaxed the atoms to 0.005 eV/Å without strain, and to 0.01 at each strain of the series. DD-r²SCAN and r²SCAN each moved the atoms again, without strain. Each method has its own lattice and elastic constants, and its cutoff's middle is 510 eV in HSE06, 570 eV in DD-r²SCAN and 570 eV in r²SCAN. DD-r²SCAN is a dielectric-dependent global hybrid on r²SCAN, whose 15.1% of exact exchange is the inverse of r²SCAN's optical permittivity. G₀W₀ gives only the slope of the host's gap, on r²SCAN's orbitals and lattice and among 6×6×2 k-points. Each relaxed cell was searched for lower electronic states, with an open shell's net spin held. A strained one starts from the unstrained structure and magnetic order, so another form may come lower under strain. Dipoles come from the stress less the perfect supercell's, averaged over the defect's own symmetry. Charged formation energies have Kumagai and Oba's correction, with r²SCAN's static permittivity and its slope in the strain. Their dipoles take the band edge's own slope, in place of the program's estimated offset.", "known_error": "Against measurements, and as a share of their mean size, HSE06 missed the volumes of 12 dopants in Si, Ge, GaAs and diamond by 20% on average, the pressure shifts of 16 levels in Si, Ge, GaAs and InP by 19%, and the traceless dipoles of 6 defects in Si and diamond by 26%, with every clear sign right. Most of those levels' shifts are largely the band's own. No other host was checked, and so no oxide or nitride.", "definitions": "Strain and stress are positive in tension. The conventional cell's a lies along x and its b in the plane of x and y, and tensors are listed as xx, yy, zz, yz, xz and xy. The elastic dipole is minus the formation energy's slope in the strain, with the atoms' chemical potentials fixed. The relaxation volume is that energy's slope in the pressure, where 1 Å³ is 6.24 meV/GPa. It's the crystal's change of volume at a fixed number of sites. An atom's listed neighbours are only its nearest, and may leave out bonds that are over about a tenth longer. A charged defect's values depend on where its electrons go, and have the Fermi level tied to the valence band's top unless they name the conduction band. Where a strain splits either edge, dipoles and slopes take its mean, while the series takes the highest valence state and the lowest conduction one. Under biaxial strain the crystal is a film on the named plane with a free face, and under uniaxial stress a bar along the named direction with free sides, both by linear elasticity. Slopes are for the printed orientation under each equivalent plane or direction. The series takes at each sign the one that lowers the energy most, as if the defect could turn. Each charge is oriented and turned by itself, so the difference of two charges' printed slopes needn't be a level's. The values hold only for the printed form and its copies under the host's symmetry. Any form on an unlike site or along an unlike bond (basal instead of along c, or the reverse) wasn't strained, though it can lie close in energy and have slopes of the other sign.", "notes": ["At the charge +2: In the search this pair lay above its separated parts at every Fermi level, so it isn't bound, and would last only while they can't move."], "host_crystal": {"space_group": "P6_3mc", "a_b_c_Å": {"HSE06": [3.073, 3.073, 10.056], "DD-r²SCAN": [3.069, 3.069, 10.048], "r²SCAN": [3.078, 3.078, 10.077]}, "volume_per_atom_Å3": {"HSE06": 10.28, "DD-r²SCAN": 10.25, "r²SCAN": 10.33}, "bulk_modulus_GPa": {"HSE06": 232, "DD-r²SCAN": 235, "r²SCAN": 227}, "elastic_constants_in_HSE06_GPa": {"C11": 528, "C12": 115, "C13": 57, "C33": 577, "C44": 171, "C66": 207}, "band_gap_eV": {"HSE06": 3.15, "DD-r²SCAN": 3.51, "r²SCAN": 2.61}, "gap_under_pressure_meV_per_GPa": {"HSE06": 2.3, "DD-r²SCAN": 3.0, "r²SCAN": 2.3, "G₀W₀": 4.4}, "dipole_to_add_per_unit_charge_for_the_conduction_band_in_HSE06_eV": [-2.6, -2.6, 6.8, 0.0, 0.0, 0.0]}, "states": [{"charge": 2, "net_spin_μB": 0, "structure_in_HSE06": {"point_group_within_0.1_Å": "m", "in_words": "One As has 3 C at 1.89 to 1.90 Å and 1 N at 1.95 Å, and lies on a site of Si, which in the perfect crystal has 4 neighbours at a mean 1.88 Å. One N has 3 Si at 1.92 to 1.93 Å and 1 As at 1.95 Å, and lies on a site of C, which in the perfect crystal has 4 neighbours at a mean 1.88 Å.", "nearest_atoms_Å": ["As -0.80 -0.46 0.33", "N 0.80 0.46 -0.33", "C -2.31 0.47 -0.33", "C -0.75 -2.24 -0.33", "C -0.75 -0.43 2.22", "Si 2.35 -0.46 0.32", "Si 0.78 2.27 0.32", "Si 0.78 0.45 -2.26"]}, "Bader_charges_and_volumes_in_HSE06": "As +1.61 e and 10.5 Å³; N -2.08 e and 13.6 Å³; the perfect host's C -2.87 e and 16.3 Å³; the perfect host's Si +2.87 e and 4.3 Å³", "elastic_dipole_eV": {"HSE06": [2.8, 2.5, -6.5, 0.0, -0.1, 0.2], "DD-r²SCAN": [2.7, 2.4, -6.5, 0.0, -0.1, 0.2], "r²SCAN": [3.4, 3.1, -5.9, -0.1, -0.1, 0.3]}, "relaxation_volume_Å3": {"HSE06": -0.3, "DD-r²SCAN": -0.3, "r²SCAN": 0.1}, "relaxation_volume_with_the_Fermi_level_at_the_conduction_band_Å3": {"HSE06": 0.4, "DD-r²SCAN": 0.6, "r²SCAN": 0.8}, "slopes_of_the_formation_energy": {"meV_per_%_of_biaxial_strain": {"(0 0 1)": {"HSE06": -66, "DD-r²SCAN": -63, "r²SCAN": -76}}, "meV_per_%_of_strain_under_uniaxial_stress": {"[1 0 0], [1 1 0]": {"HSE06": -27, "DD-r²SCAN": -27, "r²SCAN": -32}, "[0 1 0]": {"HSE06": -23, "DD-r²SCAN": -22, "r²SCAN": -27}}}}, {"charge": 1, "net_spin_μB": 1, "structure_in_HSE06": {"point_group_within_0.04_Å": "m", "in_words": "One N has 3 Si at 1.80 Å, and lies 0.37 Å from a site of C, which in the perfect crystal has 4 neighbours at a mean 1.88 Å. One As has 3 C at 1.91 Å, and lies on a site of Si, which in the perfect crystal has 4 neighbours at a mean 1.88 Å. The largest moments, in μB, are 0.35 on As and 0.21 on N.", "nearest_atoms_Å": ["N 0.00 -1.12 -0.41", "As 0.00 1.12 0.41", "Si 0.00 -0.85 -2.19", "Si -1.54 -1.73 0.32", "Si 1.53 -1.73 0.32", "C -1.58 1.95 -0.28", "C 1.58 1.95 -0.28", "C 0.00 1.04 2.32"]}, "Bader_charges_and_volumes_in_HSE06": "N -2.22 e and 13.7 Å³; As +1.17 e and 12.6 Å³", "elastic_dipole_eV": {"HSE06": [1.9, 13.1, -2.1, 4.1, 0.0, 0.0], "DD-r²SCAN": [1.8, 13.5, -2.0, 4.3, 0.0, 0.0], "r²SCAN": [2.2, 13.6, -1.8, 4.1, 0.0, 0.0]}, "relaxation_volume_Å3": {"HSE06": 2.9, "DD-r²SCAN": 3.0, "r²SCAN": 3.3}, "relaxation_volume_with_the_Fermi_level_at_the_conduction_band_Å3": {"HSE06": 3.3, "DD-r²SCAN": 3.5, "r²SCAN": 3.6}, "slopes_of_the_formation_energy": {"meV_per_%_of_biaxial_strain": {"(0 0 1)": {"HSE06": -154, "DD-r²SCAN": -157, "r²SCAN": -161}}, "meV_per_%_of_strain_under_uniaxial_stress": {"[1 0 0]": {"HSE06": 7, "DD-r²SCAN": 8, "r²SCAN": 4}, "[1 1 0], [0 1 0]": {"HSE06": -95, "DD-r²SCAN": -98, "r²SCAN": -99}}}}, {"charge": 0, "net_spin_μB": 0, "structure_in_HSE06": {"point_group_within_0.1_Å": "m", "in_words": "One N has 3 Si at 1.73 to 1.76 Å, and lies 0.67 Å from a site of C, which in the perfect crystal has 4 neighbours at a mean 1.88 Å. One As has 3 C at 1.95 to 1.96 Å, and lies on a site of Si, which in the perfect crystal has 4 neighbours at a mean 1.88 Å.", "nearest_atoms_Å": ["N 0.00 -1.22 -0.48", "As 0.00 1.22 0.47", "Si 0.00 -0.73 -2.14", "Si -1.51 -1.58 0.35", "Si 1.51 -1.58 0.35", "C 0.00 1.26 2.42", "C -1.59 2.15 -0.20", "C 1.59 2.15 -0.20"]}, "Bader_charges_and_volumes_in_HSE06": "N -2.37 e and 13.4 Å³; As +0.91 e and 13.9 Å³", "elastic_dipole_eV": {"HSE06": [1.5, 18.6, 2.7, 6.9, 0.0, 0.0], "DD-r²SCAN": [1.5, 19.4, 2.8, 7.3, 0.0, 0.0], "r²SCAN": [1.6, 19.2, 2.8, 6.9, 0.0, 0.0]}, "relaxation_volume_Å3": {"HSE06": 5.2, "DD-r²SCAN": 5.4, "r²SCAN": 5.5}, "slopes_of_the_formation_energy": {"meV_per_%_of_biaxial_strain": {"(0 0 1)": {"HSE06": -195, "DD-r²SCAN": -203, "r²SCAN": -203}}, "meV_per_%_of_strain_under_uniaxial_stress": {"[1 0 0]": {"HSE06": 26, "DD-r²SCAN": 27, "r²SCAN": 24}, "[1 1 0], [0 1 0]": {"HSE06": -129, "DD-r²SCAN": -135, "r²SCAN": -134}}}}], "levels": [{"transition": "(+2/+1)", "above_the_valence_band_eV": {"HSE06": 1.79, "DD-r²SCAN": 1.84, "r²SCAN": 1.26}, "growth_of_its_distance_from_the_valence_band_meV_per_GPa": {"HSE06": 20, "DD-r²SCAN": 21, "r²SCAN": 20}, "growth_of_its_distance_from_the_conduction_band_meV_per_GPa": {"HSE06": -18, "DD-r²SCAN": -18, "r²SCAN": -17}}, {"transition": "(+1/0)", "above_the_valence_band_eV": {"HSE06": 1.78, "DD-r²SCAN": 1.97, "r²SCAN": 1.41}, "growth_of_its_distance_from_the_valence_band_meV_per_GPa": {"HSE06": 14, "DD-r²SCAN": 15, "r²SCAN": 14}, "growth_of_its_distance_from_the_conduction_band_meV_per_GPa": {"HSE06": -12, "DD-r²SCAN": -12, "r²SCAN": -12}}], "agreement_of_the_methods": "Each of the defect's volumes and slopes has 3 methods. Of the 16 that aren't close to zero, they agree on every sign, and their range is a median 6% of the largest size. They agree on the order of the charges' volumes.", "series_in_HSE06": {"hydrostatic_pressure": {"volume_change_%": [-1.5, 0.0, 1.5], "pressure_GPa": [3.6, 0.0, -3.38], "band_gap_eV": [3.153, 3.146, 3.138], "charge_+2": {"change_in_formation_energy_meV": [-5, 0, 7], "the_same_at_the_conduction_band_meV": [9, 0, -9], "mean_distance_from_As_to_its_3_nearest_C_Å": [1.885, 1.894, 1.903], "mean_distance_from_N_to_its_3_nearest_Si_Å": [1.914, 1.925, 1.936]}, "charge_+1": {"change_in_formation_energy_meV": [65, 0, -63], "the_same_at_the_conduction_band_meV": [72, 0, -71], "mean_distance_from_N_to_its_3_nearest_Si_Å": [1.796, 1.803, 1.81], "mean_distance_from_As_to_its_3_nearest_C_Å": [1.904, 1.913, 1.923]}, "charge_0": {"change_in_formation_energy_meV": [114, 0, -113], "mean_distance_from_N_to_its_3_nearest_Si_Å": [1.744, 1.75, 1.757], "mean_distance_from_As_to_its_3_nearest_C_Å": [1.945, 1.955, 1.965]}, "(+2/+1)_above_the_valence_band_eV": [1.856, 1.786, 1.716], "(+1/0)_above_the_valence_band_eV": [1.829, 1.78, 1.731], "notes": ["At -1.5% and 0, the two levels of the charge +1 are in reverse order, so it isn't stable at any Fermi level there."]}, "biaxial_strain_on_(0 0 1)": {"strain_%": [-2.0, -1.0, 0.0, 1.0, 2.0], "stress_GPa": [-13.7, -6.58, 0.0, 6.06, 11.62], "volume_change_per_unit_strain": 1.8, "band_gap_eV": [2.986, 3.073, 3.146, 3.145, 3.042], "rise_of_the_valence_top_beyond_its_mean_slope_meV": [13, 3, 0, 64, 161], "charge_+2": {"change_in_formation_energy_meV": [157, 72, 0, 59, 183], "the_same_at_the_conduction_band_meV": [-163, -74, 0, 57, -25], "mean_distance_from_As_to_its_3_nearest_C_Å": [1.874, 1.884, 1.894, 1.904, 1.914], "mean_distance_from_N_to_its_3_nearest_Si_Å": [1.903, 1.914, 1.925, 1.936, 1.948]}, "charge_+1": {"change_in_formation_energy_meV": [299, 152, 0, -95, -163], "the_same_at_the_conduction_band_meV": [139, 79, 0, -96, -267], "mean_distance_from_N_to_its_3_nearest_Si_Å": [1.791, 1.797, 1.803, 1.809, 1.816], "mean_distance_from_As_to_its_3_nearest_C_Å": [1.894, 1.904, 1.913, 1.923, 1.933]}, "charge_0": {"change_in_formation_energy_meV": [346, 185, 0, -203, -418], "mean_distance_from_N_to_its_3_nearest_Si_Å": [1.738, 1.744, 1.75, 1.757, 1.764], "mean_distance_from_As_to_its_3_nearest_C_Å": [1.934, 1.945, 1.955, 1.966, 1.977]}, "(+2/+1)_above_the_valence_band_eV": [1.928, 1.866, 1.786, 1.632, 1.44], "(+1/0)_above_the_valence_band_eV": [1.827, 1.813, 1.78, 1.672, 1.525], "notes": ["At -2%, -1% and 0, the two levels of the charge +1 are in reverse order, so it isn't stable at any Fermi level there."]}, "uniaxial_stress_along_[1 0 0]_unless_another_is_named": {"strain_%": [-1.0, 0.0, 1.0], "stress_GPa": [-5.12, 0.0, 4.87], "volume_change_per_unit_strain": 0.71, "band_gap_eV": [3.04, 3.146, 3.069], "rise_of_the_valence_top_beyond_its_mean_slope_meV": [55, 0, 50], "charge_+2": {"direction": ["[0 1 0]", null, "[1 0 0]"], "change_in_formation_energy_meV": [132, 0, 71], "the_same_at_the_conduction_band_meV": [-80, 0, -83], "mean_distance_from_As_to_its_3_nearest_C_Å": [1.889, 1.894, 1.897], "mean_distance_from_N_to_its_3_nearest_Si_Å": [1.918, 1.925, 1.928]}, "charge_+1": {"direction": ["[1 0 0]", null, "[1 1 0]"], "change_in_formation_energy_meV": [47, 0, -51], "the_same_at_the_conduction_band_meV": [-59, 0, -128], "mean_distance_from_N_to_its_3_nearest_Si_Å": [1.797, 1.803, 1.804], "mean_distance_from_As_to_its_3_nearest_C_Å": [1.908, 1.913, 1.916]}, "charge_0": {"direction": ["[1 0 0]", null, "[1 1 0]"], "change_in_formation_energy_meV": [-28, 0, -140], "mean_distance_from_N_to_its_3_nearest_Si_Å": [1.744, 1.75, 1.751], "mean_distance_from_As_to_its_3_nearest_C_Å": [1.949, 1.955, 1.959]}, "(+2/+1)_above_the_valence_band_eV": [1.701, 1.786, 1.664], "(+1/0)_above_the_valence_band_eV": [1.705, 1.78, 1.69], "notes": ["At 0, the two levels of the charge +1 are in reverse order, so it isn't stable at any Fermi level there."]}}, "run_times": ["HSE06 relaxation and search for lower states of the perfect supercell, in the DFT code (400 atoms): 40 s on one H200.", "HSE06 relaxation and search for lower states, in the DFT code, 3 runs (400 atoms): 48 to 54 s each on one H100.", "HSE06 relaxations and searches for lower states under strain of the perfect supercell, in the DFT code, 3 runs (400 atoms): 72 to 78 s each on one H200.", "HSE06 relaxations and searches for lower states under strain of the perfect supercell, in the DFT code, 2 runs (400 atoms): 73 to 140 s each on one H100.", "HSE06 relaxations and searches for lower states under strain, in the DFT code, 3 runs (400 atoms): 311 to 334 s each on one H100.", "DD-r²SCAN relaxation and search for lower states of the perfect supercell, in the DFT code (400 atoms): 55 s on one H200.", "DD-r²SCAN relaxation and search for lower states, in the DFT code, 3 runs (400 atoms): 61 to 64 s each on one H100.", "r²SCAN relaxation and search for lower states of the perfect supercell, in the DFT code (400 atoms): 135 s on 16 vCPUs (AMD EPYC).", "r²SCAN relaxation and search for lower states, in the DFT code, 3 runs (400 atoms): 261 to 369 s each on 16 vCPUs (AMD EPYC 9755, Intel Xeon)."]}